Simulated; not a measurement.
{"material": "P6₃/mmc NiAs(10-10) on P6₃/mmc MoSe₂(0001)", "family": "metals on semiconductors and insulators", "design": {"substrate": "MoSe2", "film": "NiAs", "fit": 1}, "method": "One abrupt interface between two stoichiometric slabs in vacuum, at 0 K, with the film strained to the substrate. Indices are on the axes of each space group's standard setting. Each crystal was relaxed beforehand in r²SCAN+rVV10 in VASP. The learned potential PET-MAD ranked its faces and endings, and with D3 chose the arrangement, and but for magnetic metals and some other magnets set the film's thinning and inner displacements and each slab's far face, which DFT holds as they are. r²SCAN+rVV10 in our DFT code (PAW, 480 eV, dipole correction) relaxed up to 6 Å on each side of the interface, and the same atoms of each slab alone, for up to three pairs of endings. The values are those of the pair with the highest work of separation less the cost of its two cuts, which is the potential's less what the bare slabs gain in DFT. Band edges are those of the unstrained bulk crystals in HSE06, plus any spin–orbit shift from r²SCAN in VASP, lined up by the atoms' potentials in each slab's middle, and followed to the interface along any field there.", "check_against_measurements": {"summary": "The barriers were compared with published measurements on 249 pairs, whatever face was measured and with a pair's two barriers related by its measured gap, and were 0.45 eV off for electrons and 0.53 for holes (root mean square), with the largest misses on wide gaps. Their differences between two substrates under one metal beat predicting none, though for electrons only narrowly without the gaps of over 5 eV, but those between two metals on one substrate didn't: they were 0.44 eV off against 0.38, though 70% of those measured at 0.2 eV or more had the right sign. The works were compared with those of 62 pairs, mostly from liquid drops on ceramics or glass and then raised by 28% (the median by which the solid metals' calculated surface energies exceed their liquids' measured surface tensions), and were 0.76 J/m² too high on average, most of all on nitrides, SiC and diamond, and their differences were worse than predicting none (1.04 against 0.54 J/m²). The dipole is unchecked. Where two metals' barriers were calculated to differ by 0.65 eV or more, the measured difference was typically a third of that, so a ranking of metals is the calculation's, and may not hold in real contacts. The 25 electron barriers that were calculated at 0.6 eV or less, with 1.5 eV or more for holes, were 0.5 eV too low on average. About a fifth of the library was added after this comparison: most of its magnets, ordered alloys and semimetals, every crystal of over 24 atoms, and those with Pr, Nd or a noble gas. Eleven electron barriers with those metals, seven of them Cr's, were then 0.77 eV off, or 0.43 without Cr on BN, which was 2.2 eV too low. Three more were stopped unfinished.", "properties": {"electron barrier": {"bar": "missed, with an error in a change of substrate of 0.63 eV, against a bar of 0.40 and 1.31 for predicting no change", "least_change_taken_as_resolved": "0.65 eV"}, "hole barrier": {"bar": "missed, with an error in a change of substrate of 0.80 eV, against a bar of 0.40 and 1.71 for predicting no change", "least_change_taken_as_resolved": "0.8 eV"}}, "failed": {"a barrier's change between two metals on one substrate": "an error of 0.44 eV, against a bar of 0.40 and 0.38 for predicting no change", "work of separation": "an error in a change of 1.04 J/m², against a bar of 0.45 and 0.54 for predicting no change"}}, "known_limit": "Against measurements of liquid metals on crystals with a gap, this method's works of separation did worse than predicting no change. They are those of ideal, clean faces, and can be many times the measured ones, above all on diamond, SiC and nitrides.", "warnings": ["Nothing tests how far the two crystals would react in time, or whether this interface could be grown. Other faces, endings or oxygen contents can give very different values."], "substrate": {"formula": "MoSe2", "space_group": "P6_3/mmc", "lattice_lengths_A": [3.31, 3.31, 13.126], "face": "(0001)", "cells_in_the_ending": 1, "outer_planes_before_relaxing": "Se, Mo at 1.7 Å", "on_the_relaxed_bare_face": "each element's outermost atom lies at a depth of 0.0 Å for Se and 1.7 Å for Mo", "hse06_gap_eV": 1.4, "r2scan_rvv10_gap_without_spin_orbit_coupling_eV": 1.0, "spin_orbit_coupling_included": true, "bare_ionisation_energy_eV": 5.4, "bare_electron_affinity_eV": 4.0}, "film": {"formula": "NiAs", "space_group": "P6_3/mmc", "lattice_lengths_A": [3.593, 3.593, 4.999], "face": "(10-10)", "cells_in_the_ending": 1, "outer_planes_before_relaxing": "As, Ni₂ at 1.0 Å, As at 2.1 Å", "on_the_relaxed_bare_face": "each element's outermost atom lies at a depth of 0.0 Å for As and 1.1 Å for Ni", "note": "The lattice lengths are the unstrained crystal's, and the bare levels the strained film's.", "bare_work_function_eV": 5.04}, "fit": "6 cells of NiAs(10-10) on 11 of MoSe₂(0001), with [2-423] along [5-4-10], in 104.4 Å² and 228 atoms; the film is strained by +0.8% and −4.0% in the plane and +1.6% along its normal", "values": {"electron_barrier_eV": 0.93, "hole_barrier_eV": 0.47, "work_of_separation_J_per_m2": 0.38, "shortest_distance_across_A": 3.32, "interface_dipole_eV": 0.11}, "standard_errors": {}, "definitions": {"electron_barrier_eV": "The substrate's conduction edge less the Fermi level.", "hole_barrier_eV": "The Fermi level less the substrate's valence edge.", "work_of_separation_J_per_m2": "The energy to part the interface into two relaxed slabs, with the film still strained.", "shortest_distance_across_A": "The shortest distance between an atom of the substrate and one of the film.", "interface_dipole_eV": "How far joining raises the film's levels against the substrate's, from where a common vacuum level puts them."}, "search": ["the learned potential PET-MAD, with D3's dispersion, relaxed 32 placings, and has a work of separation of 0.51 J/m² for this one", "MoSe₂ ends, before relaxing and in one cell of its face, in Se, Mo at 1.7 Å", "NiAs ends, before relaxing and in one cell of its face, in As, Ni₂ at 1.0 Å, As at 2.1 Å"], "other_endings": [], "bonding": "shortest distance across 3.32 Å (As–Se, the film's atom first); contacts within 1.17 times their covalent radii and 0.7 Å of both atoms' shortest: none", "structure": {"cell_A": [[-1.655, 8.6, 0.0], [-11.585, -2.867, 0.0], [0.0, 0.0, 50.4]], "symbols": "Se Mo Se Se Mo Se Se Mo Se Se Mo Se Se Mo Se Se Mo Se Se Mo Se Se Mo Se Se Mo Se Se Mo Se Se Mo Se Se Mo Se Se Mo Se Se Mo Se Se Mo Se Se Mo Se Se Mo Se Se Mo Se Se Mo Se Se Mo Se Se Mo Se Se Mo Se Se Mo Se Se Mo Se Se Mo Se Se Mo Se Se Mo Se Se Mo Se Se Mo Se Se Mo Se Se Mo Se Se Mo Se Se Mo Se Se Mo Se Se Mo Se Se Mo Se Se Mo Se Se Mo Se Se Mo Se Se Mo Se Se Mo Se Se Mo Se Se Mo Se Se Mo Se As Ni Ni As As Ni Ni As As Ni Ni As As Ni Ni As As Ni Ni As As Ni Ni As As Ni Ni As As Ni Ni As As Ni Ni As As Ni Ni As As Ni Ni As As Ni Ni As As Ni Ni As As Ni Ni As As Ni Ni As As Ni Ni As As Ni Ni As As Ni Ni As As Ni Ni As As Ni Ni As As Ni Ni As As Ni Ni As As Ni Ni As As Ni Ni As", "substrate_atoms": 132, "positions_from_the_learned_potential_A": [[-8.27, 0.96, 6.61], [-9.93, 1.91, 8.26], [-8.27, 0.95, 9.91], [-9.93, 1.91, 13.2], [-8.27, 0.96, 14.85], [-9.93, 1.91, 16.51], [-8.27, 0.96, 19.76], [-9.93, 1.91, 21.42], [-8.27, 0.96, 23.08], [-10.02, 1.85, 26.37], [-8.37, 0.9, 28.04], [-10.04, 1.85, 29.67], [-9.93, 3.82, 6.61], [-11.58, 4.78, 8.26], [-9.93, 3.82, 9.91], [-11.58, 4.78, 13.2], [-9.93, 3.82, 14.85], [-11.58, 4.78, 16.51], [-9.93, 3.82, 19.76], [-11.58, 4.78, 21.42], [-9.93, 3.82, 23.08], [-11.68, 4.73, 26.37], [-10.02, 3.76, 28.02], [-11.68, 4.72, 29.68], [-4.96, 0.96, 6.61], [-6.62, 1.91, 8.26], [-4.96, 0.95, 9.91], [-6.62, 1.91, 13.2], [-4.96, 0.96, 14.85], [-6.62, 1.91, 16.51], [-4.96, 0.96, 19.76], [-6.62, 1.91, 21.42], [-4.96, 0.96, 23.08], [-6.72, 1.86, 26.37], [-5.06, 0.91, 28.02], [-6.71, 1.86, 29.69], [-6.62, 3.82, 6.61], [-8.27, 4.78, 8.26], [-6.62, 3.82, 9.91], [-8.27, 4.78, 13.2], [-6.62, 3.82, 14.85], [-8.27, 4.78, 16.51], [-6.62, 3.82, 19.76], [-8.27, 4.78, 21.42], [-6.62, 3.82, 23.08], [-8.37, 4.72, 26.37], [-6.72, 3.76, 28.03], [-8.37, 4.73, 29.66], [-8.27, 6.69, 6.61], [-8.27, -0.96, 8.26], [-8.27, 6.69, 9.91], [-8.27, -0.96, 13.2], [-8.27, 6.69, 14.85], [-8.27, -0.96, 16.51], [-8.27, 6.69, 19.76], [-8.27, -0.96, 21.42], [-8.27, 6.69, 23.08], [-8.37, -1.01, 26.38], [-8.37, 6.64, 28.02], [-8.36, -1.02, 29.69], [-1.65, 0.96, 6.61], [-3.31, 1.91, 8.26], [-1.65, 0.95, 9.91], [-3.31, 1.91, 13.2], [-1.66, 0.96, 14.85], [-3.31, 1.91, 16.51], [-1.66, 0.96, 19.76], [-3.31, 1.91, 21.42], [-1.66, 0.96, 23.08], [-3.41, 1.86, 26.36], [-1.76, 0.89, 28.01], [-3.4, 1.86, 29.66], [-3.31, 3.82, 6.61], [-4.96, 4.78, 8.26], [-3.31, 3.82, 9.91], [-4.96, 4.78, 13.2], [-3.31, 3.82, 14.85], [-4.96, 4.78, 16.51], [-3.31, 3.82, 19.76], [-4.96, 4.78, 21.42], [-3.31, 3.82, 23.08], [-5.07, 4.72, 26.37], [-3.41, 3.77, 28.02], [-5.06, 4.73, 29.68], [-4.96, 6.69, 6.61], [-4.96, -0.96, 8.26], [-4.96, 6.69, 9.91], [-4.96, -0.96, 13.2], [-4.96, 6.69, 14.85], [-4.96, -0.96, 16.51], [-4.96, 6.69, 19.76], [-4.96, -0.96, 21.42], [-4.96, 6.69, 23.08], [-5.06, -1.0, 26.37], [-5.06, 6.63, 28.02], [-5.06, -1.0, 29.66], [-9.93, -1.91, 6.61], [-11.58, -0.96, 8.26], [-9.93, -1.91, 9.91], [-11.58, -0.96, 13.2], [-9.93, -1.91, 14.85], [-11.58, -0.96, 16.51], [-9.93, -1.91, 19.76], [-11.58, -0.96, 21.42], [-9.93, -1.91, 23.08], [-11.67, -1.02, 26.36], [-10.02, -1.97, 28.04], [-11.69, -1.02, 29.67], [-11.58, 0.96, 6.61], [-1.65, 4.78, 8.26], [-11.58, 0.95, 9.91], [-1.66, 4.78, 13.2], [-11.58, 0.96, 14.85], [-1.66, 4.78, 16.51], [-11.58, 0.96, 19.76], [-1.66, 4.78, 21.42], [-11.58, 0.96, 23.08], [-1.75, 4.73, 26.37], [-11.68, 0.89, 28.01], [-1.75, 4.72, 29.66], [-1.65, 6.69, 6.61], [-3.31, 7.64, 8.26], [-1.65, 6.69, 9.91], [-3.31, 7.64, 13.2], [-1.66, 6.69, 14.85], [-3.31, 7.64, 16.51], [-1.66, 6.69, 19.76], [-3.31, 7.64, 21.42], [-1.66, 6.69, 23.08], [-3.41, 7.59, 26.37], [-1.75, 6.64, 28.03], [-3.42, 7.59, 29.67], [-6.03, 3.53, 43.79], [-5.65, 1.38, 42.74], [-7.8, 2.34, 42.74], [-9.62, 1.14, 41.9], [-6.72, 1.86, 40.72], [-6.31, -0.29, 39.72], [-8.52, 0.67, 39.72], [-8.93, 2.82, 38.68], [-6.03, 3.53, 37.64], [-5.62, 1.39, 36.6], [-7.82, 2.34, 36.6], [-9.62, 1.14, 35.6], [-6.71, 1.85, 34.44], [-4.9, 3.05, 33.57], [-7.15, 4.01, 33.59], [-8.9, 2.83, 32.52], [-4.65, 6.88, 43.79], [-4.27, 4.73, 42.74], [-6.42, 5.68, 42.74], [-8.24, 4.49, 41.9], [-5.34, 5.21, 40.72], [-4.93, 3.05, 39.72], [-7.14, 4.01, 39.72], [-7.55, 6.16, 38.68], [-4.65, 6.88, 37.64], [-4.24, 4.73, 36.6], [-6.44, 5.68, 36.61], [-8.24, 4.49, 35.6], [-5.33, 5.2, 34.44], [-3.53, 6.4, 33.56], [-5.77, 7.35, 33.59], [-7.52, 6.15, 32.53], [-7.41, 0.19, 43.79], [-8.68, 6.64, 42.74], [-9.18, -1.01, 42.74], [-11.0, -2.2, 41.9], [-8.1, -1.48, 40.72], [-9.34, 4.96, 39.72], [-11.55, 5.92, 39.72], [-10.31, -0.53, 38.68], [-7.41, 0.19, 37.64], [-8.66, 6.64, 36.6], [-9.2, -1.01, 36.6], [-10.99, -2.2, 35.6], [-8.11, -1.48, 34.44], [-6.29, -0.3, 33.58], [-8.53, 0.68, 33.57], [-10.27, -0.52, 32.53], [-11.82, 2.1, 43.79], [-11.44, -0.05, 42.74], [-2.01, 3.77, 42.74], [-3.83, 2.58, 41.9], [-0.93, 3.29, 40.72], [-0.51, 1.14, 39.72], [-2.73, 2.1, 39.72], [-3.14, 4.25, 38.68], [-11.83, 2.1, 37.64], [-11.42, -0.05, 36.59], [-2.03, 3.77, 36.6], [-3.82, 2.58, 35.6], [-0.93, 3.31, 34.42], [-10.7, 1.63, 33.56], [-1.36, 5.45, 33.57], [-3.15, 4.25, 32.54], [-10.44, 5.44, 43.79], [-10.06, 3.29, 42.74], [-12.21, 4.25, 42.74], [-2.45, 5.92, 41.9], [-11.14, 3.77, 40.72], [-10.72, 1.62, 39.72], [-1.35, 5.45, 39.72], [-1.76, 7.59, 38.68], [-10.45, 5.44, 37.64], [-10.04, 3.3, 36.59], [-12.23, 4.25, 36.6], [-2.44, 5.92, 35.6], [-11.13, 3.78, 34.43], [-9.31, 4.98, 33.58], [-11.57, 5.92, 33.56], [-1.77, 7.62, 32.53], [-1.62, 1.62, 43.79], [-2.89, 8.07, 42.74], [-3.39, 0.43, 42.74], [-5.21, -0.77, 41.9], [-2.31, -0.05, 40.72], [-3.55, 6.4, 39.72], [-5.76, 7.36, 39.72], [-4.52, 0.9, 38.68], [-1.62, 1.62, 37.64], [-2.86, 8.07, 36.6], [-3.41, 0.43, 36.61], [-5.2, -0.77, 35.6], [-2.29, -0.05, 34.43], [-0.48, 1.17, 33.57], [-2.74, 2.09, 33.57], [-4.53, 0.89, 32.54]], "relaxed_positions_A": [[-8.27, 0.96, 6.61], [-9.93, 1.91, 8.26], [-8.27, 0.95, 9.91], [-9.93, 1.91, 13.2], [-8.27, 0.96, 14.85], [-9.93, 1.91, 16.51], [-8.27, 0.96, 19.76], [-9.93, 1.91, 21.42], [-8.27, 0.96, 23.08], [-9.95, 1.89, 26.25], [-8.3, 0.93, 27.92], [-9.97, 1.89, 29.56], [-9.93, 3.82, 6.61], [-11.58, 4.78, 8.26], [-9.93, 3.82, 9.91], [-11.58, 4.78, 13.2], [-9.93, 3.82, 14.85], [-11.58, 4.78, 16.51], [-9.93, 3.82, 19.76], [-11.58, 4.78, 21.42], [-9.93, 3.82, 23.08], [-11.61, 4.76, 26.26], [-9.96, 3.8, 27.9], [-11.61, 4.76, 29.57], [-4.96, 0.96, 6.61], [-6.62, 1.91, 8.26], [-4.96, 0.95, 9.91], [-6.62, 1.91, 13.2], [-4.96, 0.96, 14.85], [-6.62, 1.91, 16.51], [-4.96, 0.96, 19.76], [-6.62, 1.91, 21.42], [-4.96, 0.96, 23.08], [-6.66, 1.89, 26.25], [-5.0, 0.95, 27.9], [-6.65, 1.89, 29.58], [-6.62, 3.82, 6.61], [-8.27, 4.78, 8.26], [-6.62, 3.82, 9.91], [-8.27, 4.78, 13.2], [-6.62, 3.82, 14.85], [-8.27, 4.78, 16.51], [-6.62, 3.82, 19.76], [-8.27, 4.78, 21.42], [-6.62, 3.82, 23.08], [-8.3, 4.75, 26.25], [-6.65, 3.8, 27.91], [-8.31, 4.76, 29.56], [-8.27, 6.69, 6.61], [-8.27, -0.96, 8.26], [-8.27, 6.69, 9.91], [-8.27, -0.96, 13.2], [-8.27, 6.69, 14.85], [-8.27, -0.96, 16.51], [-8.27, 6.69, 19.76], [-8.27, -0.96, 21.42], [-8.27, 6.69, 23.08], [-8.3, -0.97, 26.26], [-8.31, 6.67, 27.9], [-8.29, -0.98, 29.58], [-1.65, 0.96, 6.61], [-3.31, 1.91, 8.26], [-1.65, 0.95, 9.91], [-3.31, 1.91, 13.2], [-1.66, 0.96, 14.85], [-3.31, 1.91, 16.51], [-1.66, 0.96, 19.76], [-3.31, 1.91, 21.42], [-1.66, 0.96, 23.08], [-3.34, 1.9, 26.25], [-1.69, 0.94, 27.9], [-3.34, 1.9, 29.55], [-3.31, 3.82, 6.61], [-4.96, 4.78, 8.26], [-3.31, 3.82, 9.91], [-4.96, 4.78, 13.2], [-3.31, 3.82, 14.85], [-4.96, 4.78, 16.51], [-3.31, 3.82, 19.76], [-4.96, 4.78, 21.42], [-3.31, 3.82, 23.08], [-5.0, 4.76, 26.25], [-3.34, 3.82, 27.9], [-5.0, 4.76, 29.57], [-4.96, 6.69, 6.61], [-4.96, -0.96, 8.26], [-4.96, 6.69, 9.91], [-4.96, -0.96, 13.2], [-4.96, 6.69, 14.85], [-4.96, -0.96, 16.51], [-4.96, 6.69, 19.76], [-4.96, -0.96, 21.42], [-4.96, 6.69, 23.08], [-5.0, -0.97, 26.25], [-5.0, 6.67, 27.9], [-5.0, -0.97, 29.55], [-9.93, -1.91, 6.61], [-11.58, -0.96, 8.26], [-9.93, -1.91, 9.91], [-11.58, -0.96, 13.2], [-9.93, -1.91, 14.85], [-11.58, -0.96, 16.51], [-9.93, -1.91, 19.76], [-11.58, -0.96, 21.42], [-9.93, -1.91, 23.08], [-11.61, -0.98, 26.25], [-9.96, -1.93, 27.92], [-11.63, -0.97, 29.55], [-11.58, 0.96, 6.61], [-1.65, 4.78, 8.26], [-11.58, 0.95, 9.91], [-1.66, 4.78, 13.2], [-11.58, 0.96, 14.85], [-1.66, 4.78, 16.51], [-11.58, 0.96, 19.76], [-1.66, 4.78, 21.42], [-11.58, 0.96, 23.08], [-1.68, 4.77, 26.25], [-11.62, 0.93, 27.9], [-1.68, 4.76, 29.55], [-1.65, 6.69, 6.61], [-3.31, 7.64, 8.26], [-1.65, 6.69, 9.91], [-3.31, 7.64, 13.2], [-1.66, 6.69, 14.85], [-3.31, 7.64, 16.51], [-1.66, 6.69, 19.76], [-3.31, 7.64, 21.42], [-1.66, 6.69, 23.08], [-3.34, 7.62, 26.25], [-1.68, 6.68, 27.91], [-3.35, 7.63, 29.56], [-6.01, 3.54, 43.82], [-5.63, 1.39, 42.76], [-7.78, 2.35, 42.77], [-9.6, 1.15, 41.92], [-6.71, 1.87, 40.75], [-6.29, -0.28, 39.75], [-8.5, 0.68, 39.75], [-8.91, 2.82, 38.7], [-6.02, 3.54, 37.66], [-5.61, 1.39, 36.63], [-7.81, 2.35, 36.64], [-9.6, 1.15, 35.63], [-6.7, 1.86, 34.46], [-4.89, 3.04, 33.6], [-7.13, 4.03, 33.61], [-8.89, 2.83, 32.54], [-4.64, 6.88, 43.82], [-4.25, 4.73, 42.76], [-6.4, 5.69, 42.77], [-8.22, 4.49, 41.92], [-5.33, 5.21, 40.75], [-4.91, 3.06, 39.75], [-7.12, 4.02, 39.75], [-7.53, 6.17, 38.7], [-4.64, 6.88, 37.66], [-4.23, 4.73, 36.63], [-6.43, 5.69, 36.64], [-8.22, 4.5, 35.63], [-5.32, 5.21, 34.46], [-3.51, 6.4, 33.6], [-5.75, 7.37, 33.61], [-7.51, 6.16, 32.55], [-7.39, 0.19, 43.82], [-8.66, 6.64, 42.76], [-9.16, -1.0, 42.77], [-10.98, -2.2, 41.92], [-8.09, -1.48, 40.75], [-9.32, 4.97, 39.75], [-11.54, 5.93, 39.75], [-10.29, -0.52, 38.7], [-7.4, 0.2, 37.66], [-8.64, 6.64, 36.63], [-9.18, -1.0, 36.63], [-10.98, -2.19, 35.63], [-8.1, -1.47, 34.45], [-6.27, -0.3, 33.6], [-8.51, 0.7, 33.6], [-10.26, -0.51, 32.55], [-11.81, 2.11, 43.82], [-11.42, -0.05, 42.76], [-1.99, 3.78, 42.77], [-3.81, 2.58, 41.92], [-0.91, 3.3, 40.75], [-0.5, 1.15, 39.75], [-2.71, 2.11, 39.75], [-3.12, 4.26, 38.7], [-11.81, 2.11, 37.66], [-11.4, -0.04, 36.63], [-2.01, 3.78, 36.63], [-3.81, 2.58, 35.63], [-0.91, 3.31, 34.45], [-10.68, 1.63, 33.6], [-1.35, 5.46, 33.59], [-3.14, 4.25, 32.56], [-10.43, 5.45, 43.82], [-10.04, 3.3, 42.76], [-12.2, 4.26, 42.77], [-2.43, 5.93, 41.92], [-11.12, 3.78, 40.75], [-10.7, 1.63, 39.75], [-1.33, 5.45, 39.75], [-1.74, 7.6, 38.7], [-10.43, 5.45, 37.66], [-10.02, 3.3, 36.63], [-12.22, 4.26, 36.63], [-2.43, 5.93, 35.63], [-11.12, 3.78, 34.45], [-9.3, 4.97, 33.6], [-11.56, 5.94, 33.59], [-1.75, 7.61, 32.55], [-1.6, 1.63, 43.82], [-2.87, 8.08, 42.76], [-3.37, 0.43, 42.77], [-5.19, -0.76, 41.92], [-2.29, -0.04, 40.75], [-3.53, 6.4, 39.75], [-5.74, 7.36, 39.75], [-4.5, 0.91, 38.7], [-1.6, 1.63, 37.66], [-2.85, 8.08, 36.63], [-3.39, 0.44, 36.63], [-5.19, -0.76, 35.63], [-2.28, -0.04, 34.45], [-0.47, 1.16, 33.6], [-2.73, 2.11, 33.6], [-4.52, 0.9, 32.55]], "largest_force_eV_per_A": 0.06}, "run_times": ["structure search with the learned potential PET-MAD and D3 (228 atoms): 405 s on 16 vCPUs (AMD EPYC).", "r²SCAN+rVV10 potentials and edges of a bulk crystal in our DFT code (6 atoms): 5 s on 16 vCPUs (AMD EPYC).", "HSE06 band edges of a bulk crystal in our DFT code (6 atoms): 9 s on 16 vCPUs (AMD EPYC).", "r²SCAN+rVV10 relaxation of a slab in our DFT code, 3 runs (96 to 228 atoms): 122 to 2,502 s each on 16 vCPUs (Intel Xeon).", "r²SCAN+rVV10 single point of a slab in our DFT code (228 atoms): 1,613 s on 60 vCPUs (Intel Xeon).", "r²SCAN+rVV10 single point of a slab in our DFT code, 2 runs (96 to 132 atoms): 225 to 346 s each on 16 vCPUs (Intel Xeon)."]}